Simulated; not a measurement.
{"property": "segregation of a dopant, solute or vacancy to a planar fault", "host": "Ru", "host_structure": "hcp", "fault": "top of the slip by 1/3[1 -1 0 0] on (0 0 0 1)", "guest": "Ta on a site of Ru", "series": ["Guests on sites of Ru at the top of the slip by 1/3[1 -1 0 0] on (0 0 0 1) in hcp Ru"], "definition": "A segregation energy is that of the cell with the guest at a site, less that with it at the reference, 9.7 Å from the fault's middle. A negative one means that the fault binds the guest. The crystal has slipped by 0.56 of the vector, where its energy is highest, so a negative one lowers the barrier to slip.", "method": "r²SCAN, with plane waves and PAW, in a fixed periodic cell of 120 sites, in which the faults lie 21 Å apart and the guest 9.4 Å from its images. The learned potential PET-MAD, which knows no charge, relaxed 15 starts, with the guest or its neighbours pushed off each site. r²SCAN relaxed every atom, from each ideal site, keeping each start's symmetry, with each atomic plane's centre held sideways. The plane waves faded out smoothly about a cutoff of 450 eV, with Gaussian smearing of 0.2 eV, and energies are taken to zero width. It was relaxed on 4×4×1 k-points, and its energy is on 7×7×2. The DFT code's search for lower electronic states ran on each final structure, on the coarser mesh, and included magnetic ones. PBEsol and RPBE repeated the main sites as single points on r²SCAN's structures, at 360 and 360 eV. The structures were scaled by 0.996 for PBEsol and 1.011 for RPBE, which brings the pure host to that functional's own volume. There is no spin–orbit coupling, and no vibration or temperature. Neighbours are listed out to 3.22 Å, or to 1.22 times the nearest one's distance if that is more.", "known_errors": "These segregation energies haven't been checked against measurements. Wider or longer cells, or denser k-meshes, moved the energies of ten substitutional solutes in nonmagnetic elemental metals by 0.005 eV (5%) on average, and at most by 0.02. Larger cells weren't tried in compounds. A search with three times the starts and no symmetry changed one of 13 cases drawn at random, none of them an interstitial, by over 0.01 eV. That was Ni in TiN, by 0.06, which can leave its site in several directions. A metal's expansion is an estimate, corrected by the finer mesh's stress and a guessed stiffness, and can differ by 0.05 Å from its relaxed structure's.", "segregation_energy_on_the_site_nearest_the_fault's_middle_eV": {"r2SCAN": -0.361, "PBEsol": -0.367, "RPBE": -0.326}, "agreement": "The methods agree on the sign. They span 0.041, or 12% of their mean size.", "sites": [{"height_ang": -1.15, "segregation_energy_eV": {"r2SCAN": -0.361, "PBEsol": -0.367, "RPBE": -0.326}, "r2SCAN": {"without_the_guest": {"neighbours_ang": "3 Ru at 2.618, 2 Ru at 2.673, 6 Ru at 2.704, 1 Ru at 3.219", "bader_charge_e": -0.02}, "neighbours_ang": "2 Ru at 2.659, 2 Ru at 2.709, 2 Ru at 2.720, 3 Ru at 2.747, 2 Ru at 2.753, 1 Ru at 3.141", "move_off_the_site_ang": 0.1, "bader_charge_e": 1.37, "segregation_on_the_coarser_mesh_eV": -0.342}}, {"height_ang": -3.25, "segregation_energy_eV": {"r2SCAN": -0.048, "PBEsol": -0.039, "RPBE": -0.042}, "r2SCAN": {"without_the_guest": {"neighbours_ang": "3 Ru at 2.618, 3 Ru at 2.633, 6 Ru at 2.704", "bader_charge_e": 0.02}, "neighbours_ang": "2 Ru at 2.651, 1 Ru at 2.656, 3 Ru at 2.705, 2 Ru at 2.717, 4 Ru at 2.727", "move_off_the_site_ang": 0.05, "bader_charge_e": 1.42, "segregation_on_the_coarser_mesh_eV": -0.034}}, {"height_ang": -5.37, "segregation_energy_eV": {"r2SCAN": 0.029}, "r2SCAN": {"without_the_guest": {"neighbours_ang": "3 Ru at 2.633, 3 Ru at 2.654, 6 Ru at 2.704", "bader_charge_e": 0.0}, "neighbours_ang": "1 Ru at 2.664, 2 Ru at 2.672, 3 Ru at 2.684, 6 Ru at 2.730", "move_off_the_site_ang": 0.01, "bader_charge_e": 1.39, "segregation_on_the_coarser_mesh_eV": 0.029}}, {"height_ang": -7.52, "segregation_energy_eV": {"r2SCAN": 0.007}, "r2SCAN": {"without_the_guest": {"neighbours_ang": "3 Ru at 2.643, 3 Ru at 2.654, 6 Ru at 2.704", "bader_charge_e": -0.01}, "neighbours_ang": "3 Ru at 2.677, 2 Ru at 2.689, 1 Ru at 2.694, 6 Ru at 2.729", "move_off_the_site_ang": 0.0, "bader_charge_e": 1.39, "segregation_on_the_coarser_mesh_eV": -0.005}}, {"height_ang": 9.65, "role": "the reference", "stands_at_eV": 0.0, "r2SCAN": {"without_the_guest": {"neighbours_ang": "3 Ru at 2.636, 3 Ru at 2.643, 6 Ru at 2.704", "bader_charge_e": 0.0}, "neighbours_ang": "6 Ru at 2.676, 6 Ru at 2.728", "move_off_the_site_ang": 0.0, "bader_charge_e": 1.4}}], "change_in_the_fault's_energy_for_each_percent_of_those_sites_mJ_per_m2": {"about": "It's an estimate for dilute guests spread at random, with no segregation. One part sums the energies on the 6 atomic planes of Ru nearest the fault, and is uncertain by about 1.1, from the reference alone. The other is from the fault's own stress, as each per cent changes the lattice by +0.1%, taken as alike along all axes.", "r2SCAN": -18.3, "its_parts": {"from_the_sites": -19.3, "from_the_lattice": 0.9}}, "relaxation_volume_at_the_reference_from_the_cell's_pressure_r2SCAN_ang3": 4.1, "clean_fault_r2SCAN": {"energy_mJ_per_m2": 1026, "expansion_along_the_normal_ang": 0.11, "volume_for_each_site_ang3": 13.57}, "perfect_crystal_r2SCAN": {"space_group": "P6_3/mmc (194)", "unstrained_cell_to_which_the_indices_refer": {"a_ang": 2.704, "b_ang": 2.704, "c_ang": 4.263, "alpha": 90.0, "beta": 90.0, "gamma": 120.0}, "bulk_modulus_at_fixed_shape_and_sites_GPa": 338}, "structures_r2SCAN": {"about": "The atoms are those nearest the guest, in Å from it, with z along the fault's normal.", "cell_ang": [[8.113, -4.684, 0.0], [0.0, 9.368, 0.0], [0.0, 0.874, 21.427]], "at_a_height_of_-1.15_ang": ["Ta 0.000 0.000 0.000", "Ru -1.410 0.096 2.252", "Ru 1.410 0.096 2.252", "Ru -1.352 -0.774 -2.216", "Ru 1.352 -0.774 -2.216", "Ru -1.353 -2.357 -0.099", "Ru 1.353 -2.357 -0.099", "Ru 0.000 1.583 -2.242", "Ru 1.382 2.373 -0.108", "Ru -1.382 2.373 -0.108", "Ru 2.750 0.010 -0.114", "Ru -2.750 0.010 -0.114", "Ru 0.000 -2.232 2.210", "Ru 0.000 2.420 2.174", "Ru 2.695 1.564 -2.204", "Ru 0.000 -3.112 -2.208", "Ru -2.695 1.564 -2.204", "Ru -2.704 -2.242 2.202", "Ru 2.704 -2.242 2.202", "Ru 2.711 2.445 2.204", "Ru -2.711 2.445 2.204", "Ru 0.000 0.007 -4.320", "Ru 0.000 0.883 4.308", "Ru 4.038 0.106 2.211", "Ru -4.038 0.106 2.211", "Ru -2.706 -3.118 -2.218", "Ru 2.706 -3.118 -2.218", "Ru -4.052 2.351 -0.111", "Ru 0.000 -4.685 -0.122", "Ru 4.056 -0.777 -2.220"], "at_the_reference": ["Ta 0.000 0.000 0.000", "Ru 1.368 0.789 2.158", "Ru 0.000 -1.580 2.158", "Ru -1.368 0.789 2.158", "Ru 1.369 0.791 -2.160", "Ru -1.369 0.791 -2.160", "Ru 0.000 -1.582 -2.160", "Ru 1.354 2.368 0.004", "Ru -1.373 -2.358 0.004", "Ru 1.373 -2.358 0.004", "Ru -1.354 2.368 0.004", "Ru 2.729 -0.010 0.004", "Ru -2.729 -0.010 0.004", "Ru -2.701 -1.559 -2.129", "Ru -2.701 -1.559 2.129", "Ru 2.701 -1.559 -2.129", "Ru 2.701 -1.559 2.129", "Ru 0.000 3.121 2.128", "Ru 0.000 3.121 -2.129", "Ru 0.000 0.000 4.252", "Ru 0.000 -0.001 -4.263", "Ru 2.707 3.122 2.134", "Ru 4.056 0.783 2.135", "Ru 1.351 -3.904 2.135", "Ru -4.056 0.783 2.135", "Ru -2.707 3.122 -2.134", "Ru -2.707 3.122 2.134", "Ru 4.056 0.783 -2.136", "Ru -1.351 -3.905 -2.136", "Ru 1.351 -3.905 -2.136"]}, "run_times": ["r²SCAN relaxation of the perfect crystal, in the DFT code (2 atoms): 19 s on 8 vCPUs (AMD EPYC).", "r²SCAN single points of the perfect crystal, in the DFT code (10 atoms): 38 s on 8 vCPUs (AMD EPYC).", "r²SCAN relaxations and single points along a slip, in the DFT code, 2 runs (10 atoms): 110 to 1,107 s each on 16 vCPUs (AMD EPYC).", "a search of a guest's sites and forms on the learned potential PET-MAD (120 atoms): 56 s on 16 vCPUs (AMD EPYC).", "r²SCAN runs of the wide cell without a guest, in the DFT code, 2 runs (120 atoms): 150 to 1,197 s each on 16 vCPUs (AMD EPYC).", "r²SCAN relaxation and single point of a guest at one site, in the DFT code, 5 runs (120 atoms): 2,648 to 2,924 s each on 16 vCPUs (AMD EPYC).", "PBEsol search for the perfect crystal's volume, in the DFT code (2 atoms): 7 s on 8 vCPUs (AMD EPYC).", "PBEsol single points on r²SCAN's structures, in the DFT code, 3 runs (120 atoms): 902 to 1,201 s each on 16 vCPUs (AMD EPYC).", "RPBE search for the perfect crystal's volume, in the DFT code (2 atoms): 9 s on 8 vCPUs (AMD EPYC).", "RPBE single points on r²SCAN's structures, in the DFT code, 3 runs (120 atoms): 864 to 1,120 s each on 16 vCPUs (AMD EPYC)."]}